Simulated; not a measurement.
{"material": "P3₁21 Te(10-10) on P-3m1 CaO₂H₂(0001)", "family": "junctions of semiconductors and insulators", "design": {"substrate": "CaO2H2", "film": "Te", "fit": 1}, "method": "One abrupt interface between two stoichiometric slabs in vacuum, at 0 K, with the film strained to the substrate. Indices are on the axes of each space group's standard setting. Each crystal was relaxed beforehand in r²SCAN+rVV10 in VASP. The learned potential PET-MAD ranked its faces and endings, and with D3 chose the arrangement, and but for magnetic metals and some other magnets set the film's thinning and inner displacements and each slab's far face, which DFT holds as they are. r²SCAN+rVV10 in our DFT code (PAW, 480 eV, dipole correction) relaxed up to 6 Å on each side of the interface, and the same atoms of each slab alone, for up to three pairs of endings. The values are those of the pair with the highest work of separation less the cost of its two cuts, which is the potential's less what the bare slabs gain in DFT. Band edges are those of the unstrained bulk crystals in HSE06, plus any spin–orbit shift from r²SCAN in VASP, lined up by the atoms' potentials in each slab's middle, and followed to the interface along any field there.", "check_against_measurements": {"summary": "The valence offsets were compared with published measurements on 103 pairs, whatever face was measured, and the conduction offsets on 40, many of them derived from measured gaps. They were 0.91 and 0.93 eV off (root mean square). Half of the valence offsets were within 0.38 eV, but 19 missed by over 1 eV, and the worst by 3.9 eV. Sorted afterwards, those with a face that is said to be made neutral by a partly filled plane, or with a warning of a field, did no better than predicting no change, and those with a gap of over 6 eV were about 1.2 eV off. The work and the dipole are unchecked. About a fifth of the library was added after this comparison: most of its magnets, ordered alloys and semimetals, every crystal of over 24 atoms, and those with Pr, Nd or a noble gas.", "properties": {"valence offset": {"bar": "missed, with a mean error in a change of 0.92 eV, against a bar of 0.35 and 1.76 for predicting no change", "least_change_taken_as_resolved": "0.95 eV"}, "conduction offset": {"bar": "missed, with a mean error in a change of 0.70 eV, against a bar of 0.35 and 1.42 for predicting no change", "least_change_taken_as_resolved": "0.95 eV"}}}, "warnings": ["Nothing tests how far the two crystals would react in time, or whether this interface could be grown. Other faces, endings or oxygen contents can give very different values."], "substrate": {"formula": "CaO2H2", "space_group": "P-3m1", "lattice_lengths_A": [3.573, 3.573, 4.729], "face": "(0001)", "cells_in_the_ending": 1, "outer_planes_before_relaxing": "H, O at 1.0 Å, Ca at 2.1 Å", "on_the_relaxed_bare_face": "each element's outermost atom lies at a depth of 0.0 Å for H, 1.0 Å for O and 2.1 Å for Ca", "hse06_gap_eV": 6.14, "r2scan_rvv10_gap_without_spin_orbit_coupling_eV": 4.93, "spin_orbit_coupling_included": false, "bare_ionisation_energy_eV": 5.85, "bare_electron_affinity_eV": -0.29}, "film": {"formula": "Te", "space_group": "P3_121", "lattice_lengths_A": [4.467, 4.467, 5.95], "face": "(10-10)", "cells_in_the_ending": 1, "outer_planes_before_relaxing": "Te, Te at 1.0 Å, Te at 2.1 Å", "note": "The lattice lengths are the unstrained crystal's, and the bare levels the strained film's.", "hse06_gap_eV": 0.41, "r2scan_rvv10_gap_without_spin_orbit_coupling_eV": 0.34, "spin_orbit_coupling_included": true, "bare_ionisation_energy_eV": 4.75, "bare_electron_affinity_eV": 4.34}, "fit": "4 cells of Te(10-10) on 10 of CaO₂H₂(0001), with [0001] along [1-100], in 110.5 Å² and 272 atoms; the film is strained by +4.0% and +0.0% in the plane and −2.9% along its normal", "values": {"valence_offset_eV": 1.71, "conduction_offset_eV": -4.02, "work_of_separation_J_per_m2": 0.23, "shortest_distance_across_A": 2.71, "interface_dipole_eV": 0.61, "alignment": "straddling (type I), with the lower conduction edge in Te and the higher valence edge in Te"}, "standard_errors": {}, "definitions": {"valence_offset_eV": "The film's valence edge less the substrate's.", "conduction_offset_eV": "The film's conduction edge less the substrate's.", "work_of_separation_J_per_m2": "The energy to part the interface into two relaxed slabs, with the film still strained.", "shortest_distance_across_A": "The shortest distance between an atom of the substrate and one of the film.", "interface_dipole_eV": "How far joining raises the film's levels against the substrate's, from where a common vacuum level puts them."}, "search": ["the learned potential PET-MAD, with D3's dispersion, relaxed 32 placings, and has a work of separation of 0.32 J/m² for this one", "CaO₂H₂ ends, before relaxing and in one cell of its face, in H, O at 1.0 Å, Ca at 2.1 Å", "Te ends, before relaxing and in one cell of its face, in Te, Te at 1.0 Å, Te at 2.1 Å", "Te is chiral, and the search may have laid it in either hand"], "other_endings": [], "bonding": "shortest distance across 2.71 Å (Te–H, the film's atom first); contacts within 1.17 times their covalent radii and 0.7 Å of both atoms' shortest: none", "structure": {"cell_A": [[0.0, 6.188, 0.0], [-17.863, 0.0, 0.0], [0.0, 0.0, 56.0]], "symbols": "H O Ca O H H O Ca O H H O Ca O H H O Ca O H H O Ca O H H O Ca O H H O Ca O H H O Ca O H H O Ca O H H O Ca O H H O Ca O H H O Ca O H H O Ca O H H O Ca O H H O Ca O H H O Ca O H H O Ca O H H O Ca O H H O Ca O H H O Ca O H H O Ca O H H O Ca O H H O Ca O H H O Ca O H H O Ca O H H O Ca O H H O Ca O H H O Ca O H H O Ca O H H O Ca O H H O Ca O H H O Ca O H H O Ca O H H O Ca O H H O Ca O H H O Ca O H H O Ca O H H O Ca O H H O Ca O H H O Ca O H Te Te Te Te Te Te Te Te Te Te Te Te Te Te Te Te Te Te Te Te Te Te Te Te Te Te Te Te Te Te Te Te Te Te Te Te Te Te Te Te Te Te Te Te Te Te Te Te Te Te Te Te Te Te Te Te Te Te Te Te Te Te Te Te Te Te Te Te Te Te Te Te", "substrate_atoms": 200, "positions_from_the_learned_potential_A": [[-12.5, 1.02, 7.34], [-12.5, 1.02, 8.3], [-14.29, 6.18, 9.43], [-14.28, 2.05, 10.58], [-14.29, 2.05, 11.54], [-12.51, 1.03, 12.12], [-12.5, 1.03, 13.08], [-14.29, 0.0, 14.23], [-14.29, 2.06, 15.38], [-14.29, 2.06, 16.35], [-12.5, 1.03, 16.84], [-12.5, 1.03, 17.81], [-14.29, 0.0, 18.96], [-14.29, 2.06, 20.11], [-14.35, 2.03, 21.07], [-12.53, 1.16, 21.68], [-12.5, 1.09, 22.63], [-14.29, 0.01, 23.75], [-14.34, 2.04, 24.9], [-14.5, 1.98, 25.84], [-14.28, 4.11, 7.34], [-14.29, 4.12, 8.3], [-16.07, 3.09, 9.43], [-16.07, 5.15, 10.58], [-16.08, 5.15, 11.54], [-14.29, 4.12, 12.12], [-14.29, 4.13, 13.08], [-16.08, 3.09, 14.23], [-16.08, 5.16, 15.38], [-16.08, 5.16, 16.35], [-14.29, 4.13, 16.84], [-14.29, 4.13, 17.81], [-16.08, 3.09, 18.96], [-16.08, 5.16, 20.11], [-16.03, 5.13, 21.07], [-14.17, 4.07, 21.67], [-14.26, 4.12, 22.63], [-16.08, 3.09, 23.74], [-16.06, 5.15, 24.87], [-16.0, 5.18, 25.82], [-8.92, 1.02, 7.34], [-8.93, 1.02, 8.3], [-10.71, 6.18, 9.43], [-10.71, 2.05, 10.58], [-10.72, 2.05, 11.54], [-8.93, 1.03, 12.12], [-8.93, 1.03, 13.08], [-10.72, 0.0, 14.23], [-10.72, 2.06, 15.38], [-10.72, 2.06, 16.35], [-8.93, 1.03, 16.84], [-8.93, 1.03, 17.81], [-10.72, 0.0, 18.96], [-10.72, 2.06, 20.11], [-10.71, 2.03, 21.07], [-8.9, 1.12, 21.68], [-8.93, 1.08, 22.63], [-10.72, 0.03, 23.77], [-10.71, 2.05, 24.97], [-10.8, 2.04, 25.92], [-10.71, 4.11, 7.34], [-10.71, 4.12, 8.3], [-12.5, 3.09, 9.43], [-12.5, 5.15, 10.58], [-12.5, 5.15, 11.54], [-10.72, 4.12, 12.12], [-10.72, 4.13, 13.08], [-12.5, 3.09, 14.23], [-12.5, 5.16, 15.38], [-12.5, 5.16, 16.35], [-10.72, 4.13, 16.84], [-10.72, 4.13, 17.81], [-12.5, 3.09, 18.96], [-12.5, 5.16, 20.11], [-12.48, 5.2, 21.07], [-10.74, 4.06, 21.73], [-10.72, 4.12, 22.69], [-12.51, 3.11, 23.91], [-12.51, 5.23, 24.91], [-12.44, 5.43, 25.85], [-5.35, 1.02, 7.34], [-5.36, 1.02, 8.3], [-7.14, 6.18, 9.43], [-7.14, 2.05, 10.58], [-7.15, 2.05, 11.54], [-5.36, 1.03, 12.12], [-5.36, 1.03, 13.08], [-7.15, 6.19, 14.23], [-7.15, 2.06, 15.38], [-7.15, 2.06, 16.35], [-5.36, 1.03, 16.84], [-5.36, 1.03, 17.81], [-7.15, 6.19, 18.96], [-7.15, 2.06, 20.11], [-7.1, 2.05, 21.07], [-5.31, 1.02, 21.64], [-5.36, 1.03, 22.6], [-7.14, 0.01, 23.78], [-7.1, 2.05, 24.91], [-7.11, 2.08, 25.87], [-7.14, 4.11, 7.34], [-7.14, 4.12, 8.3], [-8.93, 3.09, 9.43], [-8.93, 5.15, 10.58], [-8.93, 5.15, 11.54], [-7.15, 4.12, 12.12], [-7.15, 4.13, 13.08], [-8.93, 3.09, 14.23], [-8.93, 5.16, 15.38], [-8.93, 5.16, 16.35], [-7.15, 4.13, 16.84], [-7.15, 4.13, 17.81], [-8.93, 3.09, 18.96], [-8.93, 5.16, 20.11], [-8.96, 5.17, 21.07], [-7.22, 4.1, 21.69], [-7.16, 4.13, 22.64], [-8.92, 3.11, 23.89], [-8.93, 5.22, 24.92], [-8.99, 5.41, 25.86], [-1.78, 1.02, 7.34], [-1.78, 1.02, 8.3], [-3.57, 6.18, 9.43], [-3.57, 2.05, 10.58], [-3.57, 2.05, 11.54], [-1.79, 1.03, 12.12], [-1.79, 1.03, 13.08], [-3.57, 0.0, 14.23], [-3.57, 2.06, 15.38], [-3.57, 2.06, 16.35], [-1.79, 1.03, 16.84], [-1.79, 1.03, 17.81], [-3.57, 0.0, 18.96], [-3.57, 2.06, 20.11], [-3.55, 2.07, 21.07], [-1.79, 0.96, 21.62], [-1.78, 1.0, 22.58], [-3.57, 6.17, 23.79], [-3.54, 2.04, 24.83], [-3.47, 2.1, 25.79], [-3.56, 4.11, 7.34], [-3.57, 4.12, 8.3], [-5.35, 3.09, 9.43], [-5.35, 5.15, 10.58], [-5.36, 5.15, 11.54], [-3.57, 4.12, 12.12], [-3.57, 4.13, 13.08], [-5.36, 3.09, 14.23], [-5.36, 5.16, 15.38], [-5.36, 5.16, 16.35], [-3.57, 4.13, 16.84], [-3.57, 4.13, 17.81], [-5.36, 3.09, 18.96], [-5.36, 5.16, 20.11], [-5.4, 5.15, 21.07], [-3.63, 4.16, 21.63], [-3.58, 4.13, 22.59], [-5.35, 3.09, 23.79], [-5.36, 5.15, 24.9], [-5.46, 5.21, 25.85], [-16.07, 1.02, 7.34], [-16.07, 1.02, 8.3], [-17.86, 6.18, 9.43], [-17.86, 2.05, 10.58], [-17.86, 2.05, 11.54], [-16.08, 1.03, 12.12], [-16.08, 1.03, 13.08], [0.0, 0.0, 14.23], [-0.0, 2.06, 15.38], [-0.0, 2.06, 16.35], [-16.08, 1.03, 16.84], [-16.08, 1.03, 17.81], [0.0, 0.0, 18.96], [-0.0, 2.06, 20.11], [-0.02, 2.08, 21.07], [-16.14, 1.0, 21.62], [-16.07, 1.02, 22.57], [-0.0, 6.17, 23.78], [-0.01, 2.04, 24.81], [-17.84, 2.08, 25.77], [-17.85, 4.11, 7.34], [-17.86, 4.12, 8.3], [-1.78, 3.09, 9.43], [-1.78, 5.15, 10.58], [-1.79, 5.15, 11.54], [-0.0, 4.12, 12.12], [-0.0, 4.13, 13.08], [-1.79, 3.09, 14.23], [-1.79, 5.16, 15.38], [-1.79, 5.16, 16.35], [-0.0, 4.13, 16.84], [-0.0, 4.13, 17.81], [-1.79, 3.09, 18.96], [-1.79, 5.16, 20.11], [-1.79, 5.12, 21.07], [-17.83, 4.16, 21.61], [-17.86, 4.13, 22.57], [-1.78, 3.08, 23.71], [-1.78, 5.12, 24.88], [-1.8, 5.12, 25.84], [-1.85, 1.38, 48.66], [-0.19, 5.51, 47.78], [-1.92, 3.46, 46.73], [-17.54, 1.38, 44.89], [-2.42, 5.51, 43.92], [-17.54, 3.45, 42.93], [-1.89, 1.39, 41.17], [-0.19, 5.51, 40.17], [-1.91, 3.45, 39.17], [-17.52, 1.39, 37.41], [-2.42, 5.51, 36.41], [-17.54, 3.45, 35.42], [-1.89, 1.39, 33.66], [-0.19, 5.51, 32.66], [-1.9, 3.45, 31.69], [-17.53, 1.41, 29.88], [-2.44, 5.56, 28.83], [-17.52, 3.5, 28.0], [-6.32, 1.38, 48.66], [-4.66, 5.51, 47.78], [-6.39, 3.46, 46.73], [-4.14, 1.38, 44.89], [-6.89, 5.51, 43.92], [-4.14, 3.45, 42.93], [-6.36, 1.39, 41.17], [-4.65, 5.51, 40.17], [-6.37, 3.45, 39.17], [-4.13, 1.39, 37.41], [-6.89, 5.51, 36.41], [-4.14, 3.45, 35.42], [-6.36, 1.39, 33.66], [-4.65, 5.51, 32.66], [-6.38, 3.46, 31.69], [-4.18, 1.4, 29.89], [-6.91, 5.51, 28.77], [-4.12, 3.49, 27.98], [-10.79, 1.38, 48.66], [-9.12, 5.51, 47.78], [-10.85, 3.46, 46.73], [-8.61, 1.38, 44.89], [-11.35, 5.51, 43.92], [-8.61, 3.45, 42.93], [-10.82, 1.39, 41.17], [-9.12, 5.51, 40.17], [-10.84, 3.45, 39.17], [-8.59, 1.39, 37.41], [-11.35, 5.51, 36.41], [-8.61, 3.45, 35.42], [-10.82, 1.39, 33.66], [-9.12, 5.51, 32.66], [-10.83, 3.45, 31.69], [-8.63, 1.36, 29.85], [-11.34, 5.51, 28.75], [-8.56, 3.41, 27.93], [-15.25, 1.38, 48.66], [-13.59, 5.51, 47.78], [-15.32, 3.46, 46.73], [-13.07, 1.38, 44.89], [-15.82, 5.51, 43.92], [-13.07, 3.45, 42.93], [-15.29, 1.39, 41.17], [-13.58, 5.51, 40.17], [-15.31, 3.45, 39.17], [-13.06, 1.39, 37.41], [-15.82, 5.51, 36.41], [-13.07, 3.45, 35.42], [-15.29, 1.39, 33.66], [-13.58, 5.51, 32.66], [-15.29, 3.45, 31.69], [-13.05, 1.37, 29.82], [-15.8, 5.56, 28.8], [-12.99, 3.41, 27.89]], "relaxed_positions_A": [[-12.5, 1.02, 7.34], [-12.5, 1.02, 8.3], [-14.29, 6.18, 9.43], [-14.28, 2.05, 10.58], [-14.29, 2.05, 11.54], [-12.51, 1.03, 12.12], [-12.5, 1.03, 13.08], [-14.29, 0.0, 14.23], [-14.29, 2.06, 15.38], [-14.29, 2.06, 16.35], [-12.5, 1.03, 16.84], [-12.5, 1.03, 17.81], [-14.29, 0.0, 18.96], [-14.29, 2.06, 20.11], [-14.36, 2.03, 21.07], [-12.53, 1.17, 21.67], [-12.5, 1.08, 22.63], [-14.29, -0.01, 23.71], [-14.33, 2.02, 24.92], [-14.58, 1.9, 25.84], [-14.28, 4.11, 7.34], [-14.29, 4.12, 8.3], [-16.07, 3.09, 9.43], [-16.07, 5.15, 10.58], [-16.08, 5.15, 11.54], [-14.29, 4.12, 12.12], [-14.29, 4.13, 13.08], [-16.08, 3.09, 14.23], [-16.08, 5.16, 15.38], [-16.08, 5.16, 16.35], [-14.29, 4.13, 16.84], [-14.29, 4.13, 17.81], [-16.08, 3.09, 18.96], [-16.08, 5.16, 20.11], [-16.02, 5.14, 21.07], [-14.16, 4.05, 21.68], [-14.25, 4.1, 22.64], [-16.08, 3.08, 23.73], [-16.07, 5.15, 24.85], [-15.97, 5.2, 25.8], [-8.92, 1.02, 7.34], [-8.93, 1.02, 8.3], [-10.71, 6.18, 9.43], [-10.71, 2.05, 10.58], [-10.72, 2.05, 11.54], [-8.93, 1.03, 12.12], [-8.93, 1.03, 13.08], [-10.72, 0.0, 14.23], [-10.72, 2.06, 15.38], [-10.72, 2.06, 16.35], [-8.93, 1.03, 16.84], [-8.93, 1.03, 17.81], [-10.72, 0.0, 18.96], [-10.72, 2.06, 20.11], [-10.71, 2.03, 21.07], [-8.89, 1.13, 21.66], [-8.93, 1.07, 22.63], [-10.71, 0.01, 23.71], [-10.7, 2.01, 24.97], [-10.82, 2.0, 25.92], [-10.71, 4.11, 7.34], [-10.71, 4.12, 8.3], [-12.5, 3.09, 9.43], [-12.5, 5.15, 10.58], [-12.5, 5.15, 11.54], [-10.72, 4.12, 12.12], [-10.72, 4.13, 13.08], [-12.5, 3.09, 14.23], [-12.5, 5.16, 15.38], [-12.5, 5.16, 16.35], [-10.72, 4.13, 16.84], [-10.72, 4.13, 17.81], [-12.5, 3.09, 18.96], [-12.5, 5.16, 20.11], [-12.48, 5.21, 21.07], [-10.73, 4.03, 21.73], [-10.72, 4.1, 22.69], [-12.51, 3.1, 23.89], [-12.51, 5.21, 24.92], [-12.41, 5.55, 25.81], [-5.35, 1.02, 7.34], [-5.36, 1.02, 8.3], [-7.14, 6.18, 9.43], [-7.14, 2.05, 10.58], [-7.15, 2.05, 11.54], [-5.36, 1.03, 12.12], [-5.36, 1.03, 13.08], [-7.15, 6.19, 14.23], [-7.15, 2.06, 15.38], [-7.15, 2.06, 16.35], [-5.36, 1.03, 16.84], [-5.36, 1.03, 17.81], [-7.15, 6.19, 18.96], [-7.15, 2.06, 20.11], [-7.09, 2.05, 21.07], [-5.31, 1.03, 21.63], [-5.36, 1.02, 22.59], [-7.14, -0.0, 23.73], [-7.11, 2.02, 24.9], [-7.06, 2.01, 25.86], [-7.14, 4.11, 7.34], [-7.14, 4.12, 8.3], [-8.93, 3.09, 9.43], [-8.93, 5.15, 10.58], [-8.93, 5.15, 11.54], [-7.15, 4.12, 12.12], [-7.15, 4.13, 13.08], [-8.93, 3.09, 14.23], [-8.93, 5.16, 15.38], [-8.93, 5.16, 16.35], [-7.15, 4.13, 16.84], [-7.15, 4.13, 17.81], [-8.93, 3.09, 18.96], [-8.93, 5.16, 20.11], [-8.96, 5.18, 21.07], [-7.22, 4.07, 21.69], [-7.17, 4.1, 22.65], [-8.93, 3.09, 23.87], [-8.93, 5.2, 24.93], [-9.0, 5.54, 25.82], [-1.78, 1.02, 7.34], [-1.78, 1.02, 8.3], [-3.57, 6.18, 9.43], [-3.57, 2.05, 10.58], [-3.57, 2.05, 11.54], [-1.79, 1.03, 12.12], [-1.79, 1.03, 13.08], [-3.57, 0.0, 14.23], [-3.57, 2.06, 15.38], [-3.57, 2.06, 16.35], [-1.79, 1.03, 16.84], [-1.79, 1.03, 17.81], [-3.57, 0.0, 18.96], [-3.57, 2.06, 20.11], [-3.54, 2.08, 21.07], [-1.79, 0.96, 21.6], [-1.79, 0.99, 22.56], [-3.57, 6.16, 23.74], [-3.55, 2.02, 24.84], [-3.4, 2.0, 25.78], [-3.56, 4.11, 7.34], [-3.57, 4.12, 8.3], [-5.35, 3.09, 9.43], [-5.35, 5.15, 10.58], [-5.36, 5.15, 11.54], [-3.57, 4.12, 12.12], [-3.57, 4.13, 13.08], [-5.36, 3.09, 14.23], [-5.36, 5.16, 15.38], [-5.36, 5.16, 16.35], [-3.57, 4.13, 16.84], [-3.57, 4.13, 17.81], [-5.36, 3.09, 18.96], [-5.36, 5.16, 20.11], [-5.41, 5.15, 21.07], [-3.63, 4.13, 21.63], [-3.58, 4.1, 22.59], [-5.35, 3.07, 23.77], [-5.36, 5.14, 24.89], [-5.49, 5.27, 25.83], [-16.07, 1.02, 7.34], [-16.07, 1.02, 8.3], [-17.86, 6.18, 9.43], [-17.86, 2.05, 10.58], [-17.86, 2.05, 11.54], [-16.08, 1.03, 12.12], [-16.08, 1.03, 13.08], [0.0, 0.0, 14.23], [0.0, 2.06, 15.38], [0.0, 2.06, 16.35], [-16.08, 1.03, 16.84], [-16.08, 1.03, 17.81], [0.0, 0.0, 18.96], [0.0, 2.06, 20.11], [-0.03, 2.08, 21.07], [-16.13, 1.0, 21.6], [-16.07, 1.02, 22.56], [0.0, 6.15, 23.71], [-0.01, 2.02, 24.81], [-17.83, 1.93, 25.77], [-17.85, 4.11, 7.34], [-17.86, 4.12, 8.3], [-1.78, 3.09, 9.43], [-1.78, 5.15, 10.58], [-1.79, 5.15, 11.54], [-0.0, 4.12, 12.12], [0.0, 4.13, 13.08], [-1.79, 3.09, 14.23], [-1.79, 5.16, 15.38], [-1.79, 5.16, 16.35], [0.0, 4.13, 16.84], [0.0, 4.13, 17.81], [-1.79, 3.09, 18.96], [-1.79, 5.16, 20.11], [-1.8, 5.13, 21.07], [-17.83, 4.13, 21.6], [-17.85, 4.1, 22.56], [-1.78, 3.06, 23.7], [-1.77, 5.11, 24.85], [-1.8, 5.14, 25.81], [-1.87, 1.41, 48.58], [-0.21, 5.54, 47.71], [-1.94, 3.49, 46.65], [-17.56, 1.41, 44.82], [-2.44, 5.54, 43.85], [-17.55, 3.48, 42.85], [-1.91, 1.42, 41.09], [-0.2, 5.54, 40.09], [-1.92, 3.48, 39.1], [-17.54, 1.42, 37.34], [-2.44, 5.54, 36.34], [-17.55, 3.48, 35.34], [-1.91, 1.42, 33.58], [-0.2, 5.54, 32.58], [-1.93, 3.49, 31.61], [-17.55, 1.48, 29.83], [-2.44, 5.6, 28.81], [-17.49, 3.55, 27.92], [-6.34, 1.41, 48.58], [-4.67, 5.54, 47.71], [-6.4, 3.49, 46.65], [-4.16, 1.41, 44.82], [-6.9, 5.54, 43.85], [-4.16, 3.48, 42.85], [-6.38, 1.42, 41.09], [-4.67, 5.54, 40.09], [-6.39, 3.48, 39.1], [-4.14, 1.42, 37.34], [-6.9, 5.54, 36.34], [-4.16, 3.48, 35.34], [-6.38, 1.42, 33.58], [-4.67, 5.54, 32.58], [-6.4, 3.49, 31.61], [-4.19, 1.47, 29.83], [-6.91, 5.56, 28.76], [-4.1, 3.53, 27.9], [-10.8, 1.41, 48.58], [-9.14, 5.54, 47.71], [-10.87, 3.49, 46.65], [-8.62, 1.41, 44.82], [-11.37, 5.54, 43.85], [-8.62, 3.48, 42.85], [-10.84, 1.42, 41.09], [-9.14, 5.54, 40.09], [-10.86, 3.48, 39.1], [-8.61, 1.42, 37.34], [-11.37, 5.54, 36.34], [-8.62, 3.48, 35.34], [-10.84, 1.42, 33.58], [-9.14, 5.54, 32.58], [-10.85, 3.49, 31.6], [-8.64, 1.44, 29.79], [-11.34, 5.55, 28.73], [-8.56, 3.47, 27.84], [-15.27, 1.41, 48.58], [-13.61, 5.54, 47.71], [-15.33, 3.49, 46.65], [-13.09, 1.41, 44.82], [-15.83, 5.54, 43.85], [-13.09, 3.48, 42.85], [-15.31, 1.42, 41.09], [-13.6, 5.54, 40.09], [-15.32, 3.48, 39.1], [-13.07, 1.42, 37.34], [-15.83, 5.54, 36.34], [-13.09, 3.48, 35.34], [-15.31, 1.42, 33.58], [-13.6, 5.54, 32.58], [-15.31, 3.49, 31.6], [-13.07, 1.44, 29.75], [-15.8, 5.61, 28.79], [-12.97, 3.46, 27.78]], "largest_force_eV_per_A": 0.036}, "run_times": ["structure search with the learned potential PET-MAD and D3 (272 atoms): 996 s on 16 vCPUs (AMD EPYC).", "r²SCAN+rVV10 potentials and edges of a bulk crystal in our DFT code, 2 runs (3 to 5 atoms): 4 to 5 s each on 16 vCPUs (AMD EPYC).", "HSE06 band edges of a bulk crystal in our DFT code, 2 runs (3 to 5 atoms): 4 to 7 s each on 16 vCPUs (AMD EPYC).", "r²SCAN+rVV10 relaxation of a slab in our DFT code, 3 runs (72 to 272 atoms): 106 to 1,625 s each on 16 vCPUs (AMD EPYC).", "r²SCAN+rVV10 single point of a slab in our DFT code, 3 runs (72 to 272 atoms): 52 to 784 s each on 16 vCPUs (AMD EPYC)."]}